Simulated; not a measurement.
{"material": "I4/mmm WSi₂(001) on R-3m RbPrSe₂(10-14)", "family": "metals on semiconductors and insulators", "design": {"substrate": "RbPrSe2", "film": "WSi2", "fit": 1}, "method": "One abrupt interface between two stoichiometric slabs in vacuum, at 0 K, with the film strained to the substrate. Indices are on the axes of each space group's standard setting. Each crystal was relaxed beforehand in r²SCAN+rVV10 in VASP. The learned potential PET-MAD ranked its faces and endings, and with D3 chose the arrangement, and but for magnetic metals and some other magnets set the film's thinning and inner displacements and each slab's far face, which DFT holds as they are. r²SCAN+rVV10 in our DFT code (PAW, 480 eV, dipole correction) relaxed up to 6 Å on each side of the interface, and the same atoms of each slab alone, for up to three pairs of endings. The values are those of the pair with the highest work of separation less the cost of its two cuts, which is the potential's less what the bare slabs gain in DFT. Band edges are those of the unstrained bulk crystals in HSE06, plus any spin–orbit shift from r²SCAN in VASP, lined up by the atoms' potentials in each slab's middle, and followed to the interface along any field there.", "check_against_measurements": {"summary": "The barriers were compared with published measurements on 249 pairs, whatever face was measured and with a pair's two barriers related by its measured gap, and were 0.45 eV off for electrons and 0.53 for holes (root mean square), with the largest misses on wide gaps. Their differences between two substrates under one metal beat predicting none, though for electrons only narrowly without the gaps of over 5 eV, but those between two metals on one substrate didn't: they were 0.44 eV off against 0.38, though 70% of those measured at 0.2 eV or more had the right sign. The works were compared with those of 62 pairs, mostly from liquid drops on ceramics or glass and then raised by 28% (the median by which the solid metals' calculated surface energies exceed their liquids' measured surface tensions), and were 0.76 J/m² too high on average, most of all on nitrides, SiC and diamond, and their differences were worse than predicting none (1.04 against 0.54 J/m²). The dipole is unchecked. Where two metals' barriers were calculated to differ by 0.65 eV or more, the measured difference was typically a third of that, so a ranking of metals is the calculation's, and may not hold in real contacts. The 25 electron barriers that were calculated at 0.6 eV or less, with 1.5 eV or more for holes, were 0.5 eV too low on average. About a fifth of the library was added after this comparison: most of its magnets, ordered alloys and semimetals, every crystal of over 24 atoms, and those with Pr, Nd or a noble gas. Eleven electron barriers with those metals, seven of them Cr's, were then 0.77 eV off, or 0.43 without Cr on BN, which was 2.2 eV too low. Three more were stopped unfinished.", "properties": {"electron barrier": {"bar": "missed, with an error in a change of substrate of 0.63 eV, against a bar of 0.40 and 1.31 for predicting no change", "least_change_taken_as_resolved": "0.65 eV"}, "hole barrier": {"bar": "missed, with an error in a change of substrate of 0.80 eV, against a bar of 0.40 and 1.71 for predicting no change", "least_change_taken_as_resolved": "0.8 eV"}}, "failed": {"a barrier's change between two metals on one substrate": "an error of 0.44 eV, against a bar of 0.40 and 0.38 for predicting no change", "work of separation": "an error in a change of 1.04 J/m², against a bar of 0.45 and 0.54 for predicting no change"}}, "known_limit": "Against measurements of liquid metals on crystals with a gap, this method's works of separation did worse than predicting no change. They are those of ideal, clean faces, and can be many times the measured ones, above all on diamond, SiC and nitrides.", "warnings": ["The 4f electrons of Pr are held in the core, as for a trivalent atom, by pslibrary's PAW files with an added f projector that was set by agreement with VASP.", "In real RbPrSe₂, 4f levels can lie inside this gap, which may then be narrower, and neither code has them.", "Nothing tests how far the two crystals would react in time, or whether this interface could be grown. Other faces, endings or oxygen contents can give very different values."], "substrate": {"formula": "RbPrSe2", "space_group": "R-3m", "lattice_lengths_A": [4.378, 4.378, 23.768], "face": "(10-14)", "cells_in_the_ending": 1, "outer_planes_before_relaxing": "RbPrSe, Se at 0.4 Å", "on_the_relaxed_bare_face": "each element's outermost atom lies at a depth of 0.0 Å for Rb, 0.0 Å for Se and 0.4 Å for Pr", "hse06_gap_eV": 2.51, "r2scan_rvv10_gap_without_spin_orbit_coupling_eV": 2.19, "spin_orbit_coupling_included": true, "bare_ionisation_energy_eV": 4.96, "bare_electron_affinity_eV": 2.44}, "film": {"formula": "WSi2", "space_group": "I4/mmm", "lattice_lengths_A": [3.204, 3.204, 7.795], "face": "(001)", "cells_in_the_ending": 1, "outer_planes_before_relaxing": "Si, W at 1.3 Å, Si at 2.6 Å", "on_the_relaxed_bare_face": "each element's outermost atom lies at a depth of 0.0 Å for Si and 1.2 Å for W", "note": "The lattice lengths are the unstrained crystal's, and the bare levels the strained film's.", "bare_work_function_eV": 4.61}, "fit": "4 cells of WSi₂(001) on 1 of RbPrSe₂(10-14), with [110] along [1-210], in 41.1 Å² and 60 atoms; the film is strained by +3.7% and −3.4% in the plane and +0.3% along its normal", "values": {"electron_barrier_eV": 0.77, "hole_barrier_eV": 1.75, "work_of_separation_J_per_m2": 0.83, "shortest_distance_across_A": 2.47, "interface_dipole_eV": 1.4}, "standard_errors": {}, "definitions": {"electron_barrier_eV": "The substrate's conduction edge less the Fermi level.", "hole_barrier_eV": "The Fermi level less the substrate's valence edge.", "work_of_separation_J_per_m2": "The energy to part the interface into two relaxed slabs, with the film still strained.", "shortest_distance_across_A": "The shortest distance between an atom of the substrate and one of the film.", "interface_dipole_eV": "How far joining raises the film's levels against the substrate's, from where a common vacuum level puts them."}, "search": ["the learned potential PET-MAD, with D3's dispersion, relaxed 32 placings, and has a work of separation of 0.85 J/m² for this one", "RbPrSe₂ ends, before relaxing and in one cell of its face, in RbPrSe, Se at 0.4 Å", "WSi₂ ends, before relaxing and in one cell of its face, in Si, W at 1.3 Å, Si at 2.6 Å", "the potential has no spin, and was given La in place of Pr"], "other_endings": [], "bonding": "shortest distance across 2.47 Å (Si–Se, the film's atom first); contacts within 1.17 times their covalent radii and 0.7 Å of both atoms' shortest: Si–Se 2.4 per nm² at 2.47 Å, Si–Pr 2.4 per nm² at 3.02 Å, Si–Rb 2.4 per nm² at 3.20 Å", "structure": {"cell_A": [[4.378, 0.0, 0.0], [0.0, 9.398, 0.0], [0.0, 0.0, 43.2]], "symbols": "Se Rb Pr Se Se Rb Pr Se Se Rb Pr Se Se Rb Pr Se Se Rb Pr Se Se Rb Pr Se Si W Si Si W Si Si W Si Si W Si Si W Si Si W Si Si W Si Si W Si Si W Si Si W Si Si W Si Si W Si", "substrate_atoms": 24, "positions_from_the_learned_potential_A": [[0.0, 1.78, 6.86], [2.19, 8.48, 6.92], [2.19, 3.69, 7.24], [0.0, 5.78, 7.25], [2.19, 3.83, 10.15], [0.0, 1.17, 10.25], [4.38, 5.93, 10.24], [2.18, 7.96, 10.44], [0.0, 5.93, 13.3], [2.19, 3.28, 13.49], [2.19, 7.98, 13.49], [0.0, 0.63, 13.68], [2.19, 7.97, 16.49], [0.0, 5.32, 16.68], [0.0, 0.62, 16.68], [2.19, 2.67, 16.88], [0.0, 0.64, 19.73], [2.2, 7.42, 19.94], [2.2, 2.7, 19.9], [0.0, 4.79, 20.08], [2.2, 2.75, 22.9], [0.02, 0.23, 23.1], [0.01, 4.79, 23.1], [2.19, 6.82, 23.63], [2.18, 1.66, 36.34], [4.37, 1.66, 35.06], [2.18, 1.65, 33.81], [4.37, 1.65, 32.5], [2.18, 1.66, 31.21], [4.37, 1.66, 29.91], [2.18, 1.67, 28.62], [4.37, 1.65, 27.35], [2.18, 1.69, 26.11], [2.18, 6.36, 36.34], [4.37, 6.35, 35.06], [2.18, 6.35, 33.81], [4.37, 6.35, 32.5], [2.18, 6.36, 31.21], [4.37, 6.34, 29.91], [2.18, 6.35, 28.61], [4.37, 6.34, 27.35], [2.18, 6.41, 26.04], [4.37, 4.01, 36.34], [2.18, 4.01, 35.06], [4.37, 4.0, 33.81], [2.18, 4.0, 32.5], [4.37, 4.01, 31.21], [2.18, 4.01, 29.9], [4.37, 4.0, 28.58], [2.18, 4.02, 27.35], [4.37, 3.95, 26.0], [4.37, 8.71, 36.34], [2.18, 8.7, 35.06], [4.37, 8.7, 33.81], [2.18, 8.7, 32.5], [4.37, 8.7, 31.21], [2.18, 8.7, 29.91], [4.37, 8.7, 28.63], [2.18, 8.71, 27.37], [4.37, 8.62, 26.14]], "relaxed_positions_A": [[0.0, 1.78, 6.86], [2.19, 8.48, 6.92], [2.19, 3.69, 7.24], [0.0, 5.78, 7.25], [2.19, 3.83, 10.15], [0.0, 1.17, 10.25], [4.38, 5.93, 10.24], [2.18, 7.96, 10.44], [0.0, 5.93, 13.3], [2.19, 3.28, 13.49], [2.19, 7.98, 13.49], [0.0, 0.63, 13.68], [2.19, 7.97, 16.49], [0.0, 5.32, 16.68], [0.0, 0.62, 16.68], [2.19, 2.67, 16.88], [0.0, 0.66, 19.69], [2.19, 7.44, 19.95], [2.19, 2.72, 19.88], [0.0, 4.79, 20.07], [2.19, 2.74, 22.84], [0.0, 0.24, 23.08], [0.0, 4.73, 23.07], [2.19, 6.77, 23.56], [2.19, 1.63, 36.34], [4.37, 1.63, 35.06], [2.19, 1.62, 33.81], [4.37, 1.62, 32.5], [2.18, 1.63, 31.21], [4.37, 1.63, 29.9], [2.18, 1.64, 28.6], [4.37, 1.64, 27.34], [2.18, 1.74, 26.08], [2.19, 6.33, 36.34], [4.37, 6.33, 35.06], [2.19, 6.32, 33.81], [4.37, 6.32, 32.5], [2.18, 6.33, 31.21], [4.37, 6.31, 29.9], [2.18, 6.35, 28.61], [4.37, 6.29, 27.35], [2.18, 6.36, 25.99], [4.38, 3.98, 36.34], [2.19, 3.98, 35.06], [4.38, 3.97, 33.81], [2.18, 3.97, 32.5], [4.37, 3.98, 31.21], [2.18, 3.99, 29.9], [4.37, 3.96, 28.57], [2.18, 4.0, 27.34], [4.37, 3.9, 25.97], [4.38, 8.68, 36.34], [2.19, 8.67, 35.06], [4.38, 8.67, 33.81], [2.18, 8.67, 32.5], [4.37, 8.68, 31.21], [2.18, 8.67, 29.9], [4.37, 8.67, 28.59], [2.18, 8.68, 27.32], [4.37, 8.53, 26.08]], "largest_force_eV_per_A": 0.067}, "run_times": ["structure search with the learned potential PET-MAD and D3 (60 atoms): 86 s on 16 vCPUs (Intel Xeon).", "r²SCAN+rVV10 potentials and edges of a bulk crystal in our DFT code (4 atoms): 6 s on 16 vCPUs (AMD EPYC).", "HSE06 band edges of a bulk crystal in our DFT code (4 atoms): 21 s on 16 vCPUs (AMD EPYC).", "r²SCAN+rVV10 relaxation of a slab in our DFT code, 3 runs (24 to 60 atoms): 28 to 159 s each on 16 vCPUs (Intel Xeon).", "r²SCAN+rVV10 single point of a slab in our DFT code, 3 runs (24 to 60 atoms): 44 to 113 s each on 16 vCPUs (Intel Xeon)."]}